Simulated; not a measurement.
{"property": "cleavage", "host": "MgAl2O4", "host_structure": "spinel", "plane": "(3 1 1)", "series": ["The cleavage of spinel MgAl2O4", "The cleavage of spinel crystals on (3 1 1)"], "definition": "The work of separation is the energy to part the crystal at a cut, per unit area, and so is the sum of the two new faces' energies. The rigid one moves the two sides apart with no atom relaxed, and the traction is its slope with the opening. The cut is the one with the lowest relaxed work that was found in the plane's own cell, and the lowest work also counts any wider cell that was searched. Griffith's toughness is the stress intensity at which a sharp mode-I crack on this plane releases the lowest work, by anisotropic elasticity in plane strain. It is given as a range over the directions of the crack's front. It leaves out lattice trapping and plastic flow, so a ductile metal's real toughness is far higher. The z axis is the plane's normal, so a slab's upper face is (3 1 1).", "method": "r²SCAN in VASP 6.6.1 (a patched build), on 84 atoms that are 14.6 Å thick, in a cell of 5.71 × 9.89 Å at 73°, with about 12.5 Å of vacuum once they're apart. The learned potential PET-MAD ranked 21 cuts of the plane's own cell, and searched the lowest for other forms, in 210 relaxations from shakes and bursts of heat. No wider cell was searched. r²SCAN then relaxed the starts that are listed, and every value and structure here is DFT's. No atom was added or removed, and a reconstruction of a longer period would be missed. Forms in which N or O pairs as in a molecule were left out, where there was any other. Proposed forms in which a layer peels off were left out, since in a metastable crystal they begin another phase. So were clean faces on which the search's heat or hard shakes had put an atom on another element's site, or sunk one metal below another, which takes diffusion. The slab's middle, with 22 of its atoms, was held as in the crystal. The rest was relaxed on 5 k-points, and the energy is on 8 k-points, with Gaussian smearing of 0.07 eV and, where its faces differ, a dipole correction. A relaxation had that only if the slab has a gap and its two vacuum levels differ by over 1 eV. The closed cell has the same points in the plane, and its cut was opened by lengthening its third vector. All values are from plane waves to 600 eV and the PAW datasets Mg, Al and O_GW_new. Stresses were corrected for the basis's Pulay stress. Moments, parallel on each face, were tried on the atoms that lose bonds, in the rigid cut and in any low slab with a gap under 0.6 eV. A magnetic state is given if it's over 4 meV lower, so where moments are just setting in, a traction can be too high by a few per cent of the peak. PBEsol and r²SCAN+rVV10 repeated the key energies, and the traction at r²SCAN's peak, as single points on its structures, strained to their own lattices, but for r²SCAN+rVV10, which is on r²SCAN's. HSE06 repeated the relaxed work on the unstrained structures and 5 k-points, with r²SCAN's change to the finer mesh added. The other functionals had the starting moments of r²SCAN's magnetic states, and tried no others. Bader's charges are from critic2. Neighbours are listed out to 2.34 Å, or to 1.22 times the nearest one's distance if that is more, and gaps are those on the k-mesh. There is no spin–orbit coupling, zero-point motion or temperature.", "known_errors": "On the cases calculated so far, the main method missed its check against published measurements, most of them taken from abstracts or at second hand: Griffith's toughness was off by 31% (0.18 MPa√m) at the median of 37 measured planes of brittle crystals, and too low in 25, and the order was right in 92% of the pairs whose measurements differ by over 30%. The plane of lowest toughness was one that is seen to cleave most readily in 36 of 47 crystals. In a sample of planes, a finer k-mesh or a thicker slab moved the work by under 1%, but by 3% where a face reconstructs deeply. Single points in a second code, our DFT code, on the same structures gave most works within 2%, and all within about 4%. With dispersion a slab still attracts its images: twice the vacuum raised such functionals' works by up to 0.013 J/m², which is 3% of a layered crystal's. A harder search of the wider cells was then added wherever a wider form competes, except in metallic elements, but such a plane may have a still lower one. The traction is that of the cut of the lowest rigid work, and on the learned potential another cut's peak is over 10% lower in 4% of planes.", "doubts": ["Some of these results are doubtful; see the notes after them."], "rigid_work_of_separation_J_per_m2": {"r2SCAN": 5.77, "PBEsol": 5.4, "r2SCAN+rVV10": 6.14}, "relaxed_work_of_separation_J_per_m2": {"r2SCAN": 4.13, "PBEsol": 3.88, "r2SCAN+rVV10": 4.53, "HSE06": 3.85}, "agreement_on_the_lowest_work": "The methods span 0.68 J/m², or 17% of their mean size.", "peak_traction_GPa": {"r2SCAN": 39.0, "PBEsol": 36.5, "r2SCAN+rVV10": 40.0}, "agreement_on_the_traction": "The methods span 3.5 GPa, or 9% of their mean size.", "opening_at_the_peak_r2SCAN_ang": 0.51, "Griffith_toughness_r2SCAN_MPa_sqrt_m": [1.08, 1.12], "stiffness_along_the_normal_r2SCAN_GPa": 346, "cut": {"bonds_broken_in_the_cell": "8 Al–O of 1.92 Å, 3 Mg–O of 1.94 Å", "outermost_atoms": "1 O on both faces", "shape": "it shares one atomic plane's atoms between the sides", "bonds_broken_per_nm2": 20.3, "rigid_work_per_broken_bond_r2SCAN_eV": 1.77}, "perfect_crystal_r2SCAN": {"space_group": "Fd-3m (227)", "conventional_cell_to_which_the_indices_refer": {"a_ang": 8.077}, "gap_eV": 6.23, "atoms": [{"element": "Mg", "neighbours_ang": "4 O at 1.938", "bader_charge_e": 1.66}, {"element": "O", "neighbours_ang": "3 Al at 1.916, 1 Mg at 1.938", "bader_charge_e": -1.67}, {"element": "Al", "neighbours_ang": "6 O at 1.916", "bader_charge_e": 2.51}]}, "rigid_opening_r2SCAN": {"columns": ["opening_ang", "energy_J_per_m2", "traction_GPa", "gap_eV", "largest_moment_muB"], "rows": ["0 | 0.0 | -0.01 | 6.23 | –", "0.15 | 0.199 | 23.8 | 5.98 | –", "0.3 | 0.651 | 34.9 | 5.54 | –", "0.45 | 1.21 | 38.7 | 5.05 | –", "0.51 | 1.443 | 39.0 | 4.85 | –", "0.6 | 1.792 | 38.5 | 4.55 | –", "0.8 | 2.529 | 34.9 | 3.92 | –", "1.05 | 3.324 | 28.7 | 3.21 | –", "1.4 | 4.173 | 20.2 | 2.31 | –", "1.9 | 4.94 | 11.3 | 1.23 | –", "2.6 | 5.47 | 4.77 | 0.17 | –", "3.6 | 5.694 | 1.0 | 0.0 | 0.24", "apart | 5.77 | – | 0.0 | 0.32"]}, "starts_on_the_coarser_mesh_r2SCAN": [{"start": "the rigid cut", "cut": {"bonds_broken_in_the_cell": "8 Al–O of 1.92 Å, 5 Mg–O of 1.94 Å", "outermost_atoms": "1 O on the upper face and 2 O on the lower", "shape": "the sides interlock by 1.02 Å"}, "work_J_per_m2": 4.53, "ended": "with atoms on other sites"}, {"start": "the potential's lowest", "cut": {"bonds_broken_in_the_cell": "8 Al–O of 1.92 Å, 5 Mg–O of 1.94 Å", "outermost_atoms": "2 O on the upper face and 1 O on the lower", "shape": "the sides interlock by 1.09 Å"}, "work_J_per_m2": 4.3, "ended": "with atoms on other sites"}, {"start": "the rigid cut", "work_J_per_m2": 4.13, "ended": "as the one given"}, {"start": "the rigid cut", "cut": {"bonds_broken_in_the_cell": "8 Al–O of 1.92 Å, 5 Mg–O of 1.94 Å", "outermost_atoms": "2 O on the upper face and 1 O on the lower", "shape": "the sides interlock by 1.09 Å"}, "work_J_per_m2": 4.87}, {"start": "another start's end, with its atoms renumbered", "work_J_per_m2": 4.53}, {"start": "another start's end, with its atoms renumbered", "work_J_per_m2": 4.29}, {"start": "the potential's lowest", "work_J_per_m2": 4.53}, {"start": "a shake of the best", "work_J_per_m2": 4.13}], "relaxed_slab_r2SCAN": {"slab_gap_eV": 0.36, "ionisation_energy_of_the_highest_filled_level_which_may_be_a_surface_state_eV": {"upper_face": 2.78, "lower_face": 6.7}, "outermost_atoms_of_the_upper_face": [{"element": "O", "depth_ang": 0.0, "moved_outwards_ang": 0.17, "moved_sideways_ang": 0.77, "neighbours_ang": "1 Al at 1.713, 1 Mg at 1.930", "bader_charge_e": -1.63}, {"element": "O", "depth_ang": 0.28, "moved_outwards_ang": -0.04, "moved_sideways_ang": 0.04, "neighbours_ang": "1 Al at 1.832, 1 Al at 1.846, 1 Mg at 1.928", "bader_charge_e": -1.65}, {"element": "O", "depth_ang": 0.47, "moved_outwards_ang": -0.03, "moved_sideways_ang": 0.05, "neighbours_ang": "1 Al at 1.866, 2 Al at 1.882", "bader_charge_e": -1.66}, {"element": "Mg", "depth_ang": 0.49, "moved_outwards_ang": 0.09, "moved_sideways_ang": 0.06, "neighbours_ang": "2 O at 1.928, 1 O at 1.970", "bader_charge_e": 1.69}, {"element": "Al", "depth_ang": 0.95, "moved_outwards_ang": -0.07, "moved_sideways_ang": 0.15, "neighbours_ang": "1 O at 1.832, 1 O at 1.850, 2 O at 1.864, 1 O at 1.991", "bader_charge_e": 2.49}], "outermost_atoms_of_the_lower_face": [{"element": "O", "depth_ang": 0.0, "moved_outwards_ang": -0.01, "moved_sideways_ang": 0.38, "neighbours_ang": "1 Al at 1.710, 1 Al at 1.774", "bader_charge_e": -1.63}, {"element": "Al", "depth_ang": 0.71, "moved_outwards_ang": -0.21, "moved_sideways_ang": 0.44, "neighbours_ang": "1 O at 1.710, 1 O at 1.786, 1 O at 1.818, 1 O at 1.853", "bader_charge_e": 2.45}, {"element": "O", "depth_ang": 0.92, "moved_outwards_ang": 0.09, "moved_sideways_ang": 0.26, "neighbours_ang": "2 Al at 1.821, 1 Mg at 1.952", "bader_charge_e": -1.65}, {"element": "O", "depth_ang": 1.13, "moved_outwards_ang": -0.11, "moved_sideways_ang": 0.32, "neighbours_ang": "2 Al at 1.790, 1 Mg at 1.919", "bader_charge_e": -1.66}, {"element": "O", "depth_ang": 1.17, "moved_outwards_ang": -0.09, "moved_sideways_ang": 0.04, "neighbours_ang": "1 Al at 1.809, 1 Al at 1.837, 1 Mg at 1.875", "bader_charge_e": -1.64}], "structure": {"cell_ang": [[5.711, 0.0, 0.0], [2.856, 9.471, 0.0], [0.0, 0.0, 27.1]], "atoms_ang": ["Mg -0.184 1.726 8.082", "O -8.459 18.911 8.354", "O -2.899 9.306 8.610", "O -9.913 18.835 6.257", "O -4.442 14.133 8.629", "Al -6.078 10.573 6.968", "O -4.688 11.726 7.179", "O -7.132 11.954 7.384", "O -8.580 16.588 7.430", "O -2.914 7.030 7.534", "Mg 2.878 -4.209 7.703", "Al -5.767 12.874 8.096", "Al -4.342 8.075 8.098", "Al -1.489 8.199 7.587", "Mg 2.829 -2.582 10.693", "O -5.696 14.528 10.869", "O 0.000 4.984 11.081", "O -6.965 14.219 8.702", "O -1.569 9.865 11.143", "Al -2.813 6.089 9.144", "O -1.610 7.350 9.777", "O -4.130 7.367 9.790", "O -5.720 12.238 9.838", "O -0.025 2.685 9.942", "Mg 5.716 -8.643 10.075", "Al -2.819 8.613 10.354", "Al -1.431 3.880 10.406", "Al 1.421 3.894 10.406", "Mg 5.711 -6.888 13.153", "O -2.856 10.239 13.292", "O 2.856 0.674 13.490", "O -4.135 9.863 11.150", "O 1.273 5.550 13.556", "Al -0.005 1.723 11.562", "O 1.273 3.060 12.140", "O -1.273 3.060 12.140", "O -2.856 7.936 12.206", "O 2.856 -1.629 12.404", "Mg 8.567 -12.915 12.544", "Al 0.000 4.305 12.848", "Al 1.428 -0.431 12.848", "Al 4.284 -0.431 12.848", "Mg 8.557 -11.199 15.548", "O -0.001 5.915 15.753", "O 5.701 -3.640 15.954", "O -1.273 5.550 13.556", "O 4.139 1.271 16.063", "Al 2.856 -2.583 14.066", "O 4.129 -1.245 14.576", "O 1.583 -1.245 14.576", "O 0.000 3.631 14.642", "O 5.711 -5.934 14.840", "Mg 11.423 -17.220 14.979", "Al 2.856 0.000 15.283", "Al 4.284 -4.736 15.283", "Al 7.139 -4.736 15.283", "Mg 11.371 -15.426 18.099", "O 2.862 1.624 18.253", "O 8.649 -7.905 18.459", "O 1.586 1.245 16.035", "O 6.987 -3.116 18.356", "Al 5.711 -6.876 16.495", "O 6.965 -5.566 17.044", "O 4.430 -5.571 17.078", "O 2.889 -0.664 17.107", "O 8.515 -10.216 17.316", "Mg 14.283 -21.514 17.376", "Al 5.707 -4.333 17.699", "Al 7.137 -8.992 17.749", "Al 10.033 -9.078 17.664", "Mg 14.243 -19.761 20.549", "O 5.741 -2.721 20.570", "O 11.432 -12.205 20.760", "O 4.451 -3.040 18.385", "O 10.051 -8.106 21.039", "Al 8.598 -11.271 18.925", "O 9.923 -10.046 19.318", "O 7.361 -9.741 19.689", "O 5.719 -4.999 19.647", "O 11.477 -14.467 19.807", "Mg 16.613 -25.778 19.861", "Al 8.858 -8.795 20.022", "Al 10.071 -13.246 20.073", "Al 12.815 -13.203 20.089"]}}, "notes_on_the_results": {"doubts": ["The clean slab's relaxation reaches its held middle, whose bonds changed by up to 3.6% and whose forces reach 1.5 eV/Å. So a thicker slab may give a lower work.", "The cut's two faces differ, and charge or a field can pass between them through so thin a slab. The work may then depend on its thickness. The rigid cut has no gap, as is usual for a polar cut, whose work may be much lower with a stepped cut in a larger cell than was searched."]}, "run_times": ["r²SCAN relaxation of the crystal, in VASP (14 atoms): 159 s on 32 vCPUs (AMD EPYC).", "a search of cuts and their faces on the learned potential PET-MAD (84 atoms): 1,877 s on 16 vCPUs (AMD EPYC).", "r²SCAN relaxation of a slab, in VASP, 9 runs (84 atoms): 1,332 to 23,092 s each on 32 vCPUs (AMD EPYC, Intel Xeon).", "r²SCAN trial of moments, in VASP (84 atoms): 1,347 s on 32 vCPUs (AMD EPYC).", "r²SCAN relaxation of a slab, from a shake, in VASP (84 atoms): 2,980 s on 32 vCPUs (Intel Xeon).", "r²SCAN single point of a slab, in VASP, 7 runs (84 atoms): 461 to 5,568 s each on 32 vCPUs (AMD EPYC, Intel Xeon).", "r²SCAN single point of the closed cell, in VASP, 2 runs (84 atoms): 228 to 304 s each on 32 vCPUs (AMD EPYC, Intel Xeon).", "r²SCAN single point of a partly opened cut, in VASP, 11 runs (84 atoms): 356 to 7,238 s each on 32 vCPUs (AMD EPYC, Intel Xeon).", "PBEsol relaxation of the crystal, in VASP (14 atoms): 25 s on 32 vCPUs (AMD EPYC).", "PBEsol single point of the closed cell, in VASP (84 atoms): 149 s on 32 vCPUs (AMD EPYC).", "PBEsol single point of a slab, in VASP, 2 runs (84 atoms): 1,117 to 4,238 s each on 32 vCPUs (AMD EPYC).", "PBEsol single point of a partly opened cut, in VASP (84 atoms): 299 s on 32 vCPUs (AMD EPYC).", "r²SCAN+rVV10 single point of the closed cell, in VASP (84 atoms): 226 s on 32 vCPUs (AMD EPYC).", "r²SCAN+rVV10 single point of a slab, in VASP, 2 runs (84 atoms): 1,341 to 2,740 s each on 32 vCPUs (AMD EPYC, Intel Xeon).", "r²SCAN+rVV10 single point of a partly opened cut, in VASP (84 atoms): 366 s on 32 vCPUs (AMD EPYC).", "HSE06 single point of the closed cell, in VASP (84 atoms): 2,393 s on 32 vCPUs (AMD EPYC).", "HSE06 single point of a slab, in VASP (84 atoms): 4,316 s on 32 vCPUs (Intel Xeon).", "r²SCAN phonons and stiffness of the unstrained crystal, in VASP (14 atoms): 521 s on 32 vCPUs (AMD EPYC)."]}